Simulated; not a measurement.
{"property": "segregation of a dopant, solute or vacancy to a planar fault", "host": "Si", "host_structure": "diamond-cubic", "fault": "coherent twin boundary on (1 1 1)", "guest": "O on a site of Si, neutral", "series": ["Guests on sites of Si at the coherent twin boundary on (1 1 1) in diamond-cubic Si"], "definition": "A segregation energy is that of the cell with the guest at a site, less that with it at the reference, 8.3 Å from the fault's middle. A negative one means that the fault binds the guest. The record is for this charge alone, which needn't be the stable one.", "method": "r²SCAN, with plane waves and PAW, in a fixed periodic cell of 288 sites, in which the faults lie 19 Å apart and the guest 13.3 Å from its images. The learned potential PET-MAD, which knows no charge, relaxed 24 starts, with the guest or its neighbours pushed off each site. r²SCAN relaxed every atom, from each ideal site and from a form off it, and from six pushes of the guest or a neighbour, shaken and without symmetry. The plane waves faded out smoothly about a cutoff of 540 eV, with Gaussian smearing of 0.01 eV, and energies are taken to zero width. The k-mesh was 2×2×1, shifted off Γ. The DFT code's search for lower electronic states ran on each final structure, and included magnetic ones. HSE06 and PBEsol repeated the main sites as single points on r²SCAN's structures, at 510 and 510 eV. The structures were scaled by 0.998 for PBEsol, which brings the pure host to that functional's own volume. There is no spin–orbit coupling, and no vibration or temperature. Neighbours are listed out to 2.88 Å, or to 1.22 times the nearest one's distance if that is more.", "known_errors": "No segregation energy has been checked against a measurement. Wider or longer cells moved ten guests' energies by 0.003 eV (3%) on average, and at most by 0.019. A search with about three times the starts, and harder shakes, changed one of 32 cases drawn at random by over 0.01 eV: an interstitial H, by 0.08. None of those guests had a lone pair.", "segregation_energy_on_the_site_nearest_the_fault's_middle_eV": {"r2SCAN": 0.026, "HSE06": 0.001, "PBEsol": 0.001}, "agreement": "A method is within 0.01 of zero, so the sign is unsure. They span 0.025, or 268% of their mean size.", "lowest_site_near_the_fault": {"height_ang": -1.98, "segregation_energy_eV": {"r2SCAN": -0.042, "HSE06": -0.031, "PBEsol": -0.034}}, "sites": [{"height_ang": -1.19, "segregation_energy_eV": {"r2SCAN": 0.026, "HSE06": 0.001, "PBEsol": 0.001}, "r2SCAN": {"without_the_guest": {"stacking": "hexagonal", "neighbours_ang": "3 Si at 2.358, 1 Si at 2.376", "bader_charge_e": -0.01}, "neighbours_ang": "2 Si at 1.692", "move_off_the_site_ang": 1.09, "bader_charge_e": -1.7, "gap_on_a_mesh_that_misses_the_band_edges_eV": 0.74}}, {"height_ang": -1.98, "segregation_energy_eV": {"r2SCAN": -0.042, "HSE06": -0.031, "PBEsol": -0.034}, "r2SCAN": {"without_the_guest": {"stacking": "cubic", "neighbours_ang": "4 Si at 2.358", "bader_charge_e": 0.01}, "neighbours_ang": "2 Si at 1.688", "move_off_the_site_ang": 1.02, "bader_charge_e": -1.71, "gap_on_a_mesh_that_misses_the_band_edges_eV": 0.66}}, {"height_ang": -4.33, "segregation_energy_eV": {"r2SCAN": 0.027}, "r2SCAN": {"without_the_guest": {"stacking": "cubic", "neighbours_ang": "4 Si at 2.357", "bader_charge_e": 0.01}, "neighbours_ang": "2 Si at 1.691", "move_off_the_site_ang": 1.1, "bader_charge_e": -1.7, "gap_on_a_mesh_that_misses_the_band_edges_eV": 0.77}}, {"height_ang": -5.12, "segregation_energy_eV": {"r2SCAN": 0.004}, "r2SCAN": {"without_the_guest": {"stacking": "cubic", "neighbours_ang": "4 Si at 2.357", "bader_charge_e": 0.0}, "neighbours_ang": "2 Si at 1.687", "move_off_the_site_ang": 1.06, "bader_charge_e": -1.71, "gap_on_a_mesh_that_misses_the_band_edges_eV": 0.66}}, {"height_ang": -7.47, "segregation_energy_eV": {"r2SCAN": 0.004}, "r2SCAN": {"without_the_guest": {"stacking": "cubic", "neighbours_ang": "4 Si at 2.357", "bader_charge_e": 0.0}, "neighbours_ang": "2 Si at 1.687", "move_off_the_site_ang": 1.05, "bader_charge_e": -1.71, "gap_on_a_mesh_that_misses_the_band_edges_eV": 0.65}}, {"height_ang": 8.26, "role": "the reference", "stands_at_eV": 0.0, "r2SCAN": {"without_the_guest": {"stacking": "cubic", "neighbours_ang": "4 Si at 2.357", "bader_charge_e": 0.0}, "neighbours_ang": "2 Si at 1.687", "move_off_the_site_ang": 1.06, "bader_charge_e": -1.71, "gap_on_a_mesh_that_misses_the_band_edges_eV": 0.65}}], "change_in_the_fault's_energy_for_each_percent_of_those_sites_mJ_per_m2": {"about": "It's an estimate for dilute guests spread at random, with no segregation. One part sums the energies on the 8 atomic planes of Si nearest the fault, and is uncertain by about 0.5, from the reference alone. The other is from the fault's own stress, as each per cent changes the lattice by −0.199%, taken as alike along all axes.", "r2SCAN": -1.0, "its_parts": {"from_the_sites": 0.4, "from_the_lattice": -1.3}}, "relaxation_volume_at_the_reference_from_the_cell's_pressure_r2SCAN_ang3": -12.1, "clean_fault_r2SCAN": {"energy_mJ_per_m2": 18.7, "expansion_along_the_normal_ang": 0.017, "volume_for_each_site_ang3": 20.19}, "perfect_crystal_r2SCAN": {"space_group": "Fd-3m (227)", "unstrained_cell_to_which_the_indices_refer": {"a_ang": 5.444, "b_ang": 5.444, "c_ang": 5.444, "alpha": 90.0, "beta": 90.0, "gamma": 90.0}, "bulk_modulus_at_fixed_shape_and_sites_GPa": 97, "unstrained_gap_eV": 0.77}, "structures_r2SCAN": {"about": "The atoms are those nearest the guest, in Å from it, with z along the fault's normal.", "cell_ang": [[11.55, -6.668, 0.0], [0.0, 13.336, 0.0], [0.0, 0.0, 37.755]], "at_a_height_of_-1.19_ang": ["O 0.000 0.000 0.000", "Si 0.511 -1.591 -0.267", "Si -1.122 1.238 -0.267", "Si 1.017 0.586 2.774", "Si 2.610 1.507 0.116", "Si -1.221 -2.915 0.592", "Si -3.135 0.399 0.592", "Si 0.718 -1.795 -2.591", "Si -1.196 1.519 -2.591", "Si -3.146 -1.816 -0.196", "Si -1.200 -0.693 -3.391", "Si -1.068 3.573 0.576", "Si 2.561 -2.712 0.576", "Si 2.596 1.499 -2.332", "Si -1.005 1.559 3.652", "Si 0.848 -1.651 3.653", "Si -2.998 0.469 2.957", "Si -1.093 -2.831 2.957", "Si 2.658 -0.665 -3.288", "Si 0.753 2.635 -3.288"], "at_the_reference": ["O 0.000 0.000 0.000", "Si 0.001 0.554 1.593", "Si 0.001 -1.301 -1.073", "Si 1.699 2.064 -1.456", "Si -1.698 2.064 -1.456", "Si -1.958 -2.494 -0.569", "Si 1.959 -2.493 -0.568", "Si -1.949 -0.329 2.552", "Si 1.951 -0.329 2.552", "Si -1.962 -2.547 1.781", "Si 1.964 -2.547 1.781", "Si 0.001 2.893 2.339", "Si 0.001 -1.209 -3.531", "Si -3.672 0.902 -0.632", "Si 3.673 0.903 -0.632", "Si -3.822 0.832 1.725", "Si 3.824 0.832 1.725", "Si -3.834 -1.332 -1.385", "Si 3.835 -1.331 -1.385"]}, "run_times": ["r²SCAN relaxation of the perfect crystal, in the DFT code (2 atoms): 6 s on 8 vCPUs (AMD EPYC).", "r²SCAN relaxation of a fault, with single points of it and of the perfect crystal, in the DFT code (24 atoms): 32 s on 16 vCPUs (AMD EPYC).", "a search of a guest's sites and forms on the learned potential PET-MAD (288 atoms): 107 s on 16 vCPUs (Intel Xeon).", "r²SCAN runs of the wide cell without a guest, in the DFT code, 2 runs (288 atoms): 55 to 71 s each on 16 vCPUs (AMD EPYC, AMD EPYC 9755).", "r²SCAN relaxation and single point of a guest at one site, in the DFT code, 48 runs (288 atoms): 1,434 to 3,224 s each on 16 vCPUs (AMD EPYC 9755, Intel Xeon 6975P-C, Intel Xeon Platinum 8259CL, Intel Xeon Platinum 8488C).", "HSE06 single points on r²SCAN's structures, in the DFT code (288 atoms): 373 s on one H100.", "PBEsol search for the perfect crystal's volume, in the DFT code (2 atoms): 4 s on 8 vCPUs (AMD EPYC).", "PBEsol single points on r²SCAN's structures, in the DFT code, 3 runs (288 atoms): 602 to 1,150 s each on 16 vCPUs (AMD EPYC 9755, Intel Xeon 6975P-C, Intel Xeon Platinum 8259CL)."]}